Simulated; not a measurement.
{"title": "Electromigration barriers: the divacancy in Al3Lu", "crystal": {"formula": "Al3Lu", "structure": "L12", "space group": "Pm-3m (221)", "r²SCAN conventional cell's edges in Å, and its angles": [4.16, 4.16, 4.16, 90.0, 90.0, 90.0]}, "method": "Plane-wave PAW DFT in our DFT code, in a periodic cell of 108 sites, at the perfect crystal's lattice at 0 K, with no spin–orbit coupling or zero-point energy. The learned potential PET-MAD proposed the starting structures, and gives none of the values. Structures and vibrations are r²SCAN's, without spin, with 0.25 eV of Gaussian smearing and k-points about 0.25 Å⁻¹ apart. Energies are single points on an interpolated mesh that is three times as fine, extrapolated from 0.15 eV of smearing to none, each with a search for lower electronic and magnetic states at 0.36 Å⁻¹. PBEsol and RPBE take those structures, scaled to their own volumes of the crystal. The smooth cutoff's middle is 360 eV in r²SCAN and 360 eV in the others. Each energy is corrected to zero pressure, by r²SCAN's stress and bulk modulus. The vibrations of form 2 and the saddle of hop 3 were run separately, in 7 minutes on an H100, and aren't among its listed runs.", "lab_check": "This method missed its lab check. The main method differed from the measured values of 12 energies of vacancies' formation and migration by 12% on average; 5 elements' activation energies of self-diffusion by 3% on average; 5 elements' diffusion coefficients at high temperatures by a factor of 6.9 on average (all too low); 7 tracers' activation energies in compounds by 27% on average (5 too high); and 4 tracers' diffusion coefficients in compounds by a factor of 110 on average (all too low). Those are in Al, Co, Cu, Mo, MoSi2, Ni2Si, Ni3Al, NiAl, TiAl and W, and we found no firm value for Ru, Rh or Ir. Only the compounds' tracers were outside our limits. Compounds were taken as exactly stoichiometric, though a slight excess of one element can move their energies by more than these misses.", "our_tests": "In r²SCAN, in five or six crystals of high symmetry, cells of over twice the size moved 24 single defects' formation energies by 2% on average (0.13 eV at most), and 10 vacancies' barriers by 2% (0.08 eV). One of those cells' 9 searches for an interstitial missed its lowest form, by 0.2 eV. Denser k-points moved such energies by under 1% on average, and prefactors by up to threefold. A second search, on another potential, repeated 20 of 20 defects' barriers, and VASP's single points differed on 13 by under 1% on average (0.04 eV at most). A search can still miss a lower form or route. ", "about": "As this defect travels it carries 1 Al atom the other way and 1 Lu atom the other way. A migration barrier is the highest saddle of the lowest route found on which the defect advances without end, over the lowest form that has the same atoms, which needn't lie on that route. How much it carries depends on its number too, so the activation energy adds its formation energy, with atoms taken from or given to the bulk. That is an effective energy at 300 °C, with the chemical potentials that the bulk's single defects set at the exact composition. Rates are from classical harmonic transition-state theory, with the forms in equilibrium with each other, and are poor for barriers under about 0.15 eV. All methods use r²SCAN's vibrations of all the free atoms, in which any mode under 1.0 THz counts as that, but for a saddle's unstable one. Diffusion is that of a walk on the listed hops. A hop with no prefactor of its own takes that of r²SCAN's limiting one, and a form with no vibrations of its own takes the entropy of r²SCAN's lowest. The walk's count of parallel paths can be threefold off. The temperatures stand for a working chip, an accelerated test and the hottest step in making its wiring, at zero pressure. The current's force isn't calculated here. Lengths are in Å, volumes in Å³, charges in e and moments in μB. Bader charges are rough, and are left out where the program found their basins unstable.", "search": {"about": "The potential tried hops of near atoms of either element into an empty site, and of two in a chain where one alone fell back. The defect had to stay within about 5 Å across, with at most three further misplaced atoms or empty sites. It sought no saddle over 7 eV. r²SCAN screened the likely hops by single points, and refined the lowest routes by climbing-image elastic bands.", "on the potential": {"forms": 71, "elastic bands": 345}, "in r²SCAN": {"single points": 15, "relaxations": 5, "elastic bands": 4}}, "effective formation energy of its lowest form, eV": {"r²SCAN": 2.64, "PBEsol": 2.71, "RPBE": 2.22, "spread": "0.49 eV, or 19% of their mean size"}, "binding energy of form 1 against its parts far apart (Al vacancy and Lu vacancy), in eV, positive if bound": {"r²SCAN": -0.01, "PBEsol": -0.01, "RPBE": 0.01}, "supercell": [[12.4798, 0.0, 0.0], [0.0, 12.4798, 0.0], [0.0, 0.0, 12.4798]], "perfect crystal, in r²SCAN": {"Al": {"mean Bader charge": -0.38, "mean Bader volume": 18.9}, "Lu": {"mean Bader charge": 1.15, "mean Bader volume": 15.3}}, "forms, with energies over each method's lowest": [{"form": 1, "energy, eV": {"r²SCAN": 0.0, "PBEsol": 0.01, "RPBE": 0.0}, "in r²SCAN": {"parts": [{"part": "Al vacancy", "neighbours": {"Al": "6 at 2.92, 2 at 2.98", "Lu": "4 at 2.93"}, "neighbours in the perfect cell": {"Al": "8 at 2.94", "Lu": "4 at 2.94"}, "neighbours' mean Bader charges": {"Al": -0.38, "Lu": 1.19}}, {"part": "Lu vacancy", "neighbours": {"Al": "12 at 2.84"}, "neighbours in the perfect cell": {"Al": "12 at 2.94"}, "neighbours' mean Bader charges": {"Al": -0.28}}], "the parts' distances from each other": [5.09], "structure": {"elements, in order": "Al80Lu26", "positions": [[2.151, 2.0041, 0.0172], [2.1509, 0.0172, 2.0044], [0.0031, 2.0786, 6.2106], [2.0815, 2.0764, 4.1237], [2.0742, 0.0039, 6.2345], [0.0091, 2.0708, 10.4413], [2.0941, 2.0687, 8.3311], [2.1498, -0.0014, 10.4727], [0.0029, 6.2106, 2.0784], [2.0741, 6.2342, 0.0042], [2.0814, 4.123, 2.0765], [0.0071, 6.2398, 6.2398], [2.0792, 6.2353, 4.1561], [2.0792, 4.1563, 6.2355], [0.0017, 6.2376, 10.4051], [2.0815, 6.2376, 8.3222], [2.0873, 4.1483, 10.4164], [0.0093, 10.4413, 2.0706], [2.1496, 10.4725, -0.0011], [2.0941, 8.3309, 2.0686], [0.0018, 10.4051, 6.2374], [2.0874, 10.4164, 4.1482], [2.0814, 8.3221, 6.2376], [0.0084, 10.4111, 10.4112], [2.0894, 10.4119, 8.3288], [2.0895, 8.3287, 10.4117], [4.1837, 2.013, 2.0132], [6.1676, 2.0081, 0.0013], [6.1675, 0.0008, 2.0083], [4.1453, 2.0835, 6.2348], [6.2279, 2.0701, 4.1462], [6.2419, 0.0032, 6.236], [4.1499, 2.006, 10.4775], [6.2294, 2.0684, 8.3299], [6.1703, 0.0024, 10.4718], [4.1451, 6.2346, 2.0835], [6.2414, 6.2359, 0.003], [6.2277, 4.1464, 2.0701], [4.1559, 6.2385, 6.2386], [6.2377, 6.2356, 4.153], [6.2379, 4.1528, 6.2355], [4.1588, 6.2368, 10.3996], [6.2379, 6.2393, 8.3228], [6.2289, 4.1452, 10.4136], [4.1496, 10.4774, 2.0061], [6.17, 10.4719, 0.0026], [6.2291, 8.3298, 2.0684], [4.1588, 10.3997, 6.2369], [6.2291, 10.4137, 4.1455], [6.238, 8.3228, 6.2392], [4.1589, 10.469, 10.4691], [6.2296, 10.4101, 8.3311], [6.2293, 8.3312, 10.41], [8.277, 2.0673, 2.0672], [10.4021, 2.0826, 0.0251], [10.4023, 0.0257, 2.0824], [8.3305, 2.0773, 6.2338], [10.406, 2.0775, 4.1318], [10.4035, -0.0006, 6.2344], [8.325, 2.0688, 10.4161], [10.3988, 2.0772, 8.3239], [10.4034, 0.0001, 10.4039], [8.3305, 6.2338, 2.0772], [10.4032, 6.2343, -0.0003], [10.4061, 4.1309, 2.0773], [8.3192, 6.2373, 6.2372], [10.4004, 6.2374, 4.1553], [10.4005, 4.1557, 6.2374], [8.3209, 6.2379, 10.404], [10.4017, 6.238, 8.3242], [10.4035, 4.1556, 10.4092], [8.3253, 10.416, 2.0688], [10.4035, 10.4038, 0.0001], [10.3989, 8.3238, 2.077], [8.3211, 10.4041, 6.2377], [10.4039, 10.4091, 4.1554], [10.4018, 8.3241, 6.2377], [8.3152, 10.4125, 10.4124], [10.402, 10.404, 8.3243], [10.402, 8.3242, 10.404], [-0.0085, 0.0085, 0.0084], [0.0049, 0.0068, 4.1494], [0.0042, 0.0084, 8.3235], [0.0049, 4.1493, 0.007], [0.0041, 4.1537, 4.1534], [0.0084, 4.1436, 8.3285], [0.0043, 8.3233, 0.0084], [0.0085, 8.3285, 4.1436], [0.0091, 8.327, 8.3269], [4.1613, 0.0021, 4.1715], [4.1615, -0.0012, 8.3067], [4.1614, 4.1713, 0.0021], [4.1629, 4.1561, 4.1562], [4.1615, 4.1573, 8.3226], [4.1615, 8.3065, -0.0012], [4.1615, 8.3227, 4.1574], [4.1584, 8.3217, 8.3216], [8.3265, -0.0002, 0.0001], [8.3122, 0.0007, 4.156], [8.317, 0.0, 8.3222], [8.312, 4.1563, 0.0008], [8.3104, 4.1497, 4.1496], [8.3104, 4.1505, 8.329], [8.3166, 8.3223, 0.0], [8.3103, 8.329, 4.1503], [8.3143, 8.3283, 8.3283]]}}}, {"form": 2, "energy, eV": {"r²SCAN": 0.01, "PBEsol": 0.0, "RPBE": 0.04}, "in r²SCAN": {"parts": ["Al vacancy", "Lu vacancy"], "the parts' distances from each other": [2.94], "its vibrations' entropy over form 1's, with thermal expansion, in k": 0.0, "its share of these defects at 300 °C": 0.28}}, {"form": 3, "energy, eV": {"r²SCAN": 1.43, "PBEsol": 1.28, "RPBE": 1.15}, "in r²SCAN": {"parts": ["Al vacancy", "Al vacancy", "Al on Lu's site"], "the parts' distances from each other, from an antisite's lattice site": [4.16, 2.94, 2.94]}}, {"form": 4, "energy, eV": {"r²SCAN": 1.52, "PBEsol": 1.44, "RPBE": 1.28}, "in r²SCAN": {"parts": ["Lu vacancy", "Lu vacancy", "Lu on Al's site"], "the parts' distances from each other, from an antisite's lattice site": [4.16, 2.94, 2.94]}}, {"form": 5, "energy, eV": {"r²SCAN": 1.79, "PBEsol": 1.7, "RPBE": 1.55}, "in r²SCAN": {"parts": ["Lu vacancy", "Lu vacancy", "Lu on Al's site"], "the parts' distances from each other, from an antisite's lattice site": [5.88, 2.94, 2.94]}}], "hops, with energies likewise": [{"hop": 1, "from form": 2, "to form": 3, "moves": ["Al goes 2.49 Å, from Al's site to Lu's site"], "saddle, eV": {"r²SCAN": 1.47, "PBEsol": 1.32, "RPBE": 1.2}}, {"hop": 2, "from form": 2, "to form": 4, "moves": ["Lu goes 2.69 Å, from Lu's site to Al's site"], "saddle, eV": {"r²SCAN": 1.94, "PBEsol": 1.82, "RPBE": 1.65}, "r²SCAN Vineyard prefactor from form 1, THz": 25.0}, {"hop": 3, "from form": 2, "to form": 5, "moves": ["Lu goes 2.94 Å along about ⟨011⟩, from Lu's site to Al's site"], "saddle, eV": {"r²SCAN": 2.09, "PBEsol": 1.95, "RPBE": 1.78}, "r²SCAN Vineyard prefactor from form 1, THz": 28.0}], "directions": {"in any direction": {"the hops in one period of r²SCAN's route, each in some orientation and sense": [2, 2, 1, 1], "limiting hop": {"r²SCAN": 2, "PBEsol": 2, "RPBE": 2}, "migration barrier, eV": {"r²SCAN": 1.94, "PBEsol": 1.82, "RPBE": 1.65, "spread": "0.30 eV, or 16% of their mean size"}, "activation energy, with its formation, eV": {"r²SCAN": 4.58, "PBEsol": 4.53, "RPBE": 3.86, "spread": "0.72 eV, or 17% of their mean size"}, "r²SCAN migration volume": 4.6, "rates": {"r²SCAN unstable mode, i THz": 1.7, "r²SCAN Vineyard prefactor from form 1, in the fixed cell, THz": 25.0, "prefactor with thermal expansion, as used, THz": 89.0, "prefactor in a method with another limiting hop or lowest form, from r²SCAN's vibrations of those, with thermal expansion, as used, THz": {"PBEsol": 87.0}, "log10 of the passages over one such saddle each way, per second, over the number of defects in the lowest form": {"100 °C": {"r²SCAN": -12.3, "PBEsol": -10.7, "RPBE": -8.3, "spread": 4.0}, "300 °C": {"r²SCAN": -3.1, "PBEsol": -2.1, "RPBE": -0.5, "spread": 2.6}, "400 °C": {"r²SCAN": -0.6, "PBEsol": 0.3, "RPBE": 1.6, "spread": 2.2}}}, "log10 of the defect's own diffusion coefficient at 300 °C, in cm²/s": {"r²SCAN": -19.1, "PBEsol": -18.0, "RPBE": -16.4}, "limiting saddle, in r²SCAN": {"moving atoms": [{"element": "Lu", "off the straight line": 0.11, "neighbours": {"Al": "2 at 2.76, 2 at 2.79, 1 at 3.12, 1 at 3.25", "Lu": "1 at 3.38"}, "Bader charge": 1.23, "Bader volume": 18.3}], "structure": {"elements, in order": "Al80Lu26", "positions": [[2.2101, 1.9138, -0.1756], [1.9497, 0.121, 1.9169], [0.0001, 2.0894, 6.2133], [2.0473, 2.1257, 4.04], [2.0713, 0.0164, 6.2114], [0.0001, 1.9758, 10.5677], [2.0651, 2.0628, 8.3681], [2.0516, -0.0643, 10.4213], [-0.0001, 6.1661, 2.0406], [1.9962, 6.1536, 0.0071], [2.2057, 4.3205, 2.1926], [0.0001, 6.2577, 6.2657], [2.0976, 6.2672, 4.2055], [2.0851, 4.1499, 6.256], [0.0, 6.169, 10.4748], [2.0608, 6.2245, 8.3414], [1.9702, 4.1212, 10.5117], [0.0, 10.5199, 1.9823], [2.0245, 10.4608, 0.0017], [2.0663, 8.3014, 2.0658], [0.0001, 10.4097, 6.224], [2.057, 10.4318, 4.1273], [2.0714, 8.3398, 6.2421], [0.0001, 10.4716, 10.4767], [2.0706, 10.4066, 8.3116], [2.0547, 8.3203, 10.4254], [4.171, 2.0742, 2.0724], [6.2398, 2.0729, 0.0066], [6.2399, -0.0077, 2.0957], [4.1488, 2.0775, 6.2355], [6.2399, 2.0652, 4.1635], [6.2399, 0.0012, 6.2156], [4.1897, 2.049, 10.3959], [6.2399, 2.0756, 8.2878], [6.24, -0.0123, 10.3648], [4.1874, 6.2542, 2.0968], [6.2399, 6.2318, 0.0042], [6.2399, 4.1537, 2.0919], [4.1541, 6.2546, 6.2587], [6.2399, 6.2699, 4.1679], [6.2399, 4.1693, 6.2714], [4.1335, 6.2198, 10.4194], [6.2399, 6.2347, 8.3406], [6.2399, 4.1506, 10.4102], [4.1332, 10.4131, 2.0654], [6.24, 10.3604, -0.0163], [6.2399, 8.345, 2.0788], [4.1489, 10.407, 6.2289], [6.2399, 10.4183, 4.151], [6.2399, 8.3289, 6.2473], [4.1485, 10.3893, 10.3907], [6.2399, 10.3856, 8.3092], [6.2399, 8.3014, 10.4013], [8.3084, 2.0742, 2.0724], [10.27, 1.9141, -0.1751], [10.5299, 0.1207, 1.9171], [8.3311, 2.0775, 6.2355], [10.4325, 2.1255, 4.0403], [10.4086, 0.0164, 6.2114], [8.2904, 2.049, 10.396], [10.4147, 2.0629, 8.3682], [10.4282, -0.064, 10.4214], [8.2927, 6.2541, 2.0967], [10.4833, 6.1538, 0.0071], [10.2743, 4.3201, 2.1922], [8.3257, 6.2546, 6.2587], [10.3822, 6.2672, 4.2053], [10.3947, 4.1499, 6.256], [8.3462, 6.2198, 10.4194], [10.419, 6.2245, 8.3413], [10.5093, 4.1214, 10.5115], [8.3467, 10.4131, 2.0654], [10.4553, 10.4609, 0.0017], [10.4135, 8.3014, 2.0657], [8.3309, 10.407, 6.229], [10.4228, 10.4319, 4.1272], [10.4084, 8.3398, 6.2421], [8.3314, 10.3893, 10.3907], [10.4093, 10.4066, 8.3117], [10.4251, 8.3204, 10.4254], [0.0001, 0.0399, 4.1288], [0.0001, -0.002, 8.2985], [0.0006, 3.0814, 1.0071], [0.0, 4.2167, 4.1957], [0.0, 4.1366, 8.3221], [0.0, 8.3188, 0.0129], [0.0, 8.3292, 4.1438], [0.0, 8.3251, 8.3297], [4.2301, -0.0497, -0.0175], [4.1342, 0.016, 4.1338], [4.1627, -0.0062, 8.295], [4.1648, 4.1532, 0.0074], [4.2023, 4.173, 4.2015], [4.1431, 4.1478, 8.3411], [4.1497, 8.3095, -0.0011], [4.1477, 8.3458, 4.1505], [4.1322, 8.3137, 8.3404], [8.2498, -0.0496, -0.0174], [8.3456, 0.016, 4.1338], [8.3172, -0.0062, 8.295], [8.3149, 4.1533, 0.0074], [8.2776, 4.1729, 4.2013], [8.3366, 4.1479, 8.341], [8.33, 8.3095, -0.0012], [8.3321, 8.3458, 4.1504], [8.3476, 8.3137, 8.3404]]}}}}, "for reference, copper's vacancy, calculated alike": {"migration barrier, eV": {"r²SCAN": 0.81, "PBEsol": 0.82, "RPBE": 0.69}, "activation energy, with its formation, eV": {"r²SCAN": 1.96, "PBEsol": 2.07, "RPBE": 1.68}}, "run_times": ["r²SCAN relaxation of the crystal, and its stresses in each functional, in our DFT code (4 atoms): 30 s on 16 vCPUs (AMD EPYC).", "r²SCAN relaxation in our DFT code (108 atoms): 10 s on 16 vCPUs (AMD EPYC).", "r²SCAN single point, with a search for lower electronic states, in our DFT code (108 atoms): 158 s on 16 vCPUs (AMD EPYC).", "PBEsol single point, with a search for lower electronic states, in our DFT code, 9 runs (106 to 108 atoms): 10 to 11 s each on one H200.", "RPBE single point, with a search for lower electronic states, in our DFT code, 9 runs (106 to 108 atoms): 10 to 26 s each on one H200.", "r²SCAN vibrations in our DFT code, 4 runs (106 to 108 atoms): 9 to 261 s each on one H200.", "search for forms and paths on a learned potential (106 atoms): 3,675 s on 16 vCPUs (AMD EPYC).", "r²SCAN single points on proposed structures in our DFT code, 3 runs (106 atoms): 8 to 15 s each on one H200.", "r²SCAN relaxation in our DFT code, 5 runs (106 atoms): 7 to 15 s each on one H200.", "r²SCAN climbing-image elastic band in our DFT code, 4 runs (106 atoms): 16 to 20 s each on one H200.", "r²SCAN single point, with a search for lower electronic states, in our DFT code, 8 runs (106 atoms): 12 to 13 s each on one H200."]}